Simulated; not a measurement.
{"series": "Local modes of N on a site of O paired with another defect, in cuprite Cu₂O", "what_changes": "the partner, with the pair's charge", "about": "These values are gathered from the members' own records, and the series may have further members that aren't given here. A pair of members is compared in the methods that have both. The methods disagree on it if two put it in opposite orders, each by more than any stated margin, and it's otherwise too close to tell if one is within that margin. Signs are counted likewise. A percentage is null where the mean size is within the margin. Agreement between methods doesn't show that they're right.", "quantities": [{"quantity": "the harmonic wavenumber of the highest local vibrational mode of the defect's light atoms and their neighbours, in cm⁻¹", "methods_and_checks": ["Plane-wave PAW DFT in VASP, by finite displacements, in cells of 64 to 224 sites. Each method relaxes the defect itself, on one fixed lattice. A mode counts as local only outside the host's phonon bands, so a defect with none may still vibrate faster than one whose mode lies in a gap between them. Another method's value is for the mode that is highest in r²SCAN, though it may not be that method's own highest. It's r²SCAN's value times their ratio, which may be from a smaller cell or fewer k-points. A small v is a vacancy. For modes of heavier atoms, r²SCAN passed a check against 45 measured lines in semiconductors, with none in an oxide. It found no mode for one. Its harmonic values of the rest were 2.0% off on average and 9% at worst, and its changes between defects in one host were 8% off, with the right sign in 269 of the 270 that were over 3%. HSE06 was about 2% off, and PBEsol and RPBE 3 to 4% too low."], "members": [{"member": "N_O–v_O(-1)", "note": "In r²SCAN it lies 10% above the host's phonon bands. The light atom with the largest share is N (81%), which is nearest to Cu at 1.80 Å and Cu at 1.80 Å. Its form may be metastable in r²SCAN.", "r²SCAN": 713.0, "HSE06": 710.0, "PBEsol": 700.0, "RPBE": 727.0}, {"member": "N_O–v_O(0)", "note": "In r²SCAN it lies 10% above the host's phonon bands. The light atom with the largest share is N (79%), which is nearest to Cu at 1.80 Å and Cu at 1.80 Å. A small gap between its levels may soften it.", "r²SCAN": 712.0, "HSE06": 720.0, "PBEsol": 695.0, "RPBE": 728.0}, {"member": "N_O–N_O(-1)", "note": "In r²SCAN it lies 9% above the host's phonon bands. The light atom with the largest share is N (70%), which is nearest to Cu at 1.80 Å and Cu at 1.80 Å. A small gap between its levels may soften it.", "r²SCAN": 705.0, "HSE06": 703.0, "PBEsol": 694.0, "RPBE": 708.0}, {"member": "Cl_O–N_O(0)", "note": "In r²SCAN it lies 10% above the host's phonon bands. The light atom with the largest share is N (80%), which is nearest to Cu at 1.82 Å and Cu at 1.85 Å. Its form may be metastable in r²SCAN.", "r²SCAN": 711.0, "HSE06": 732.0, "PBEsol": 702.0, "RPBE": 696.0}, {"member": "N_O–Zn_Cu(0)", "note": "In r²SCAN it lies 9% above the host's phonon bands. The light atom with the largest share is N (67%), which is nearest to Cu at 1.81 Å and Cu at 1.82 Å.", "r²SCAN": 706.0, "HSE06": 729.0, "PBEsol": 684.0, "RPBE": 697.0}], "agreement": {"margin": 10.0, "all methods": {"on_each_member's_sign": {"agree": 5, "disagree": 0}, "on_each_pair's_order": {"agree": 0, "disagree": 5, "too_close_to_tell": 5}}, "HSE06 against r²SCAN": {"on_each_member's_sign": {"agree": 5, "disagree": 0}, "on_each_pair's_order": {"agree": 0, "disagree": 0, "too_close_to_tell": 10}, "mean_difference": 9.4, "mean_absolute_difference_as_percent_of_the_mean_size": 1.6, "mean_absolute_difference_in_changes_between_members_as_percent_of_their_mean_size": null}, "PBEsol against r²SCAN": {"on_each_member's_sign": {"agree": 5, "disagree": 0}, "on_each_pair's_order": {"agree": 0, "disagree": 0, "too_close_to_tell": 10}, "mean_difference": -14.4, "mean_absolute_difference_as_percent_of_the_mean_size": 2.0, "mean_absolute_difference_in_changes_between_members_as_percent_of_their_mean_size": null}, "RPBE against r²SCAN": {"on_each_member's_sign": {"agree": 5, "disagree": 0}, "on_each_pair's_order": {"agree": 0, "disagree": 0, "too_close_to_tell": 10}, "mean_difference": 1.8, "mean_absolute_difference_as_percent_of_the_mean_size": 1.6, "mean_absolute_difference_in_changes_between_members_as_percent_of_their_mean_size": null}}}]}